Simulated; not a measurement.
{"property": "nucleation of a metal on a surface: a small cluster, flat against heaped", "metal": "Bi", "atoms": 4, "substrate": "bare cubic TaN(100), distorted", "series": ["Bi clusters on bare cubic TaN(100), distorted, by the number of atoms", "Clusters of 4 atoms on bare cubic TaN(100), distorted, by the metal", "Clusters of 4 Bi atoms, by the substrate"], "slab": "The slab was cut from the bulk crystal, with 3 atomic layers. The lowest is held at the bulk's places. Its cell has 96 atoms. Real cubic TaN has vacancies. This perfect, thin slab distorts, which in r²SCAN+rVV10 lifts one top N in four and lowers the energy by about 0.17 eV for each top Ta. That pattern is this cell's, not a measured one, and another functional or an adsorbate can change it. ", "method": "Plane-wave PAW DFT, with a dipole correction, a 3×3 k-mesh and 0.15 eV of Gaussian smearing, from which the energies are extrapolated to none. PBEsol (cutoff 510 eV) chose the structures. r²SCAN+rVV10 (510 eV) and RPBE (510 eV) relaxed those again wherever they give a value, with no wider search. All are on r²SCAN+rVV10's lattice. In the DFT code each final energy had a search for lower electronic states with collinear spins, which doesn't try every magnetic order. There is no spin–orbit, zero-point or thermal term, and no vibrations were calculated. The free atom is in each method's lowest state, which needn't be the real atom's.", "search": "The learned potentials PET-MAD-S v1.6.0 and PET-OMat-S v1.0.0 (with D3) and a third one relaxed 450 random, grown and altered starts, and any that split or came within 4.3 Å of its periodic image was dropped. PBEsol at 450 eV on a 2×2 k-mesh shifted off Γ began to relax 20 of their low structures, and went on with 8, of which 3 had the full settings. A potential also chose some of the relaxations' steps, but every structure here ends on DFT's own forces (at most 0.06 eV/Å, or 0.08 in the other relaxed methods). In RPBE the lone adatom is a lower one, at another site or spin than the one that is printed, from a separate search for its diffusion in the same cell. The clusters had no such search, so that is left out of the agreement on the binding's sign.", "definitions": "A cluster is heaped if an atom sits on top of others, or stands over 1.2 Å above one and clearly further from the slab, so an upright one counts. Any other is called flat, and can be tilted, puckered or even three-dimensional. Either may be a saddle. One under which a bond of the slab has parted counts apart, as reacted. Reactions, alloying and defects weren't searched for. But for their difference, the energies are of the lower of flat and heaped, and a positive binding is a gain.", "known_errors": "This method missed our own marks against measurements. In r²SCAN+rVV10, dimers' binding on metals had a median error of 47% (0.09 eV; always guessing the measured median gives 34%), too strong in 6 of 14, with the right sign in 10 of 11 changes over 0.1 eV. Lone atoms' binding, nearly all on metals, had a median error of 26% (0.53 eV; always guessing the measured median gives 15%), too strong in 21 of 26, with the right sign in 48 of 62 changes over 0.1 eV. Whether the flat cluster of six is the lower gave the observed wetting in 50 of 59 pairs, and wrongly said 'wets' in 9 and 'does not wet' in 0, while guessing that metals alone are wetted gets 50. No nitride, silica or passivated face was among these. A search of twice the effort from another seed, on 25 random pairs of this sort, ended over 0.1 eV lower for 8 of 129 structures and as much higher for 1 (by at most 1.2 eV, or 11% of that one's binding against free atoms). It found 6 forms that the first hadn't, and missed 3. With a denser mesh (and a metal one layer thicker) or a wider sheet, the binding per atom of 12 clusters of four against free atoms moved by at most 0.09 eV (2%). Heaped less flat moved by at most 0.11 eV (10% of its mean size), but for one case whose new search missed the lowest heap, by 2.0 eV.", "doubts": ["Some of these results are doubtful; see the notes after them."], "energies_eV": {"heaped less flat, for the whole cluster (positive if flat is lower)": {"PBEsol": 0.88, "r²SCAN+rVV10": 1.05, "RPBE": 1.12}, "binding per atom, against lone adatoms": {"PBEsol": 0.37, "r²SCAN+rVV10": 0.39, "RPBE": 0.43}, "binding of the last atom, against a lone adatom": {"PBEsol": 0.46, "r²SCAN+rVV10": 0.48, "RPBE": 0.52}, "binding per atom, against free atoms": {"PBEsol": 3.33, "r²SCAN+rVV10": 3.09, "RPBE": 2.54}, "binding against two clusters, of 2 and 2 atoms": {"PBEsol": 0.63, "r²SCAN+rVV10": 0.41, "RPBE": 0.6}}, "agreement_on_the_sign": {"heaped less flat, for the whole cluster (positive if flat is lower)": "all 3 methods agree", "binding per atom, against lone adatoms": "all 2 methods agree"}, "structures_in_PBEsol": {"surface_cell_ang": [[12.41, 0.0], [0.0, 12.41]], "flat": {"shape": "planar", "raised_atoms": 0, "distances_between_neighbours_ang": [3.06, 3.07, 3.09, 3.09], "each_atom's_nearest_in_the_slab_ang": ["Ta 2.97, Ta 3.08, N 3.31, N 3.34", "Ta 2.98, Ta 3.12, N 3.29, N 3.32", "Ta 3.00, Ta 3.09, N 3.31, N 3.34", "Ta 2.99, Ta 3.12, N 3.30, N 3.33"], "heights_over_the_clean_slab's_highest_atom_but_H_ang": [2.54, 2.54, 2.54, 2.54], "largest_move_of_a_slab_atom_but_H_ang": 0.75, "bader_charge_e": -0.69, "atoms'_Hirshfeld_moments_muB": [0.0, 0.0, 0.0, 0.0], "moment_of_the_cell_muB": 0.0, "work_function_eV": 3.92, "binding_within_the_cluster_lifted_off_and_frozen_eV": 7.3, "binding_of_that_frozen_cluster_to_the_slab_eV": 6.03, "distance_to_its_periodic_image_ang": 8.1, "atoms_from_its_middle_ang": ["Bi 0.00 -2.18 0.00", "Bi 2.18 0.01 0.00", "Bi -2.18 0.00 0.00", "Bi -0.01 2.17 0.00"], "nearest_slab_atoms_ang": ["Ta 0.03 -3.03 -2.85", "Ta 3.02 0.01 -2.85", "Ta 0.03 3.06 -2.86", "Ta -3.09 0.01 -2.85", "Ta -0.02 -0.04 -2.21", "N 1.47 1.47 -2.86", "N 1.54 -1.54 -2.86", "N -1.52 1.49 -2.89", "N -1.56 -1.56 -2.89"]}, "heaped": {"shape": "three-dimensional", "raised_atoms": 1, "distances_between_neighbours_ang": [3.0, 3.0, 3.01, 3.41, 3.41], "each_atom's_nearest_in_the_slab_ang": ["N 2.78, Ta 3.01, Ta 3.10", "N 2.78, Ta 3.01, Ta 3.10", "N 4.53", "N 2.76, Ta 3.03, Ta 3.03"], "heights_over_the_clean_slab's_highest_atom_but_H_ang": [2.25, 2.25, 4.19, 2.31], "largest_move_of_a_slab_atom_but_H_ang": 0.38, "bader_charge_e": -0.49, "atoms'_Hirshfeld_moments_muB": [0.0, 0.0, 0.0, 0.0], "moment_of_the_cell_muB": 0.0, "work_function_eV": 3.96, "binding_within_the_cluster_lifted_off_and_frozen_eV": 7.34, "binding_of_that_frozen_cluster_to_the_slab_eV": 5.1, "distance_to_its_periodic_image_ang": 7.8, "atoms_from_its_middle_ang": ["Bi 0.68 2.28 -0.50", "Bi 0.68 -2.28 -0.50", "Bi 0.50 0.00 1.44", "Bi -1.86 0.00 -0.44"], "nearest_slab_atoms_ang": ["N -2.68 0.00 -3.07", "N 0.53 -3.18 -3.13", "N 0.53 3.18 -3.13", "Ta 2.13 -1.62 -3.06", "Ta 2.13 1.62 -3.06", "Ta -1.04 -1.48 -2.95", "Ta -1.04 1.48 -2.95"]}}, "lone_adatom": {"binding_against_the_free_atom_eV": {"PBEsol": 2.97, "r²SCAN+rVV10": 2.7, "RPBE": 2.11}, "in_PBEsol": {"each_atom's_nearest_in_the_slab_ang": ["N 2.38"], "heights_over_the_clean_slab's_highest_atom_but_H_ang": [1.97], "largest_move_of_a_slab_atom_but_H_ang": 0.2, "bader_charge_e": -0.17, "atoms'_Hirshfeld_moments_muB": [0.0], "moment_of_the_cell_muB": 0.0, "work_function_eV": 3.55}}, "free_atom's_unpaired_electrons": {"PBEsol": 3.0, "r²SCAN+rVV10": 3.0, "RPBE": 3.0}, "clean_slab_in_PBEsol": {"work_function_eV": 3.39}, "other_runs": "Those of the lone adatom, the clean slab and the other references are in this pair's record of two atoms, and each smaller cluster's in its own.", "notes_on_the_results": {"doubts": ["The clean slab is magnetic in r²SCAN+rVV10, which may be an artefact, and the energies there include whatever of that magnetism the metal quenches."]}, "run_times": ["relaxations with a learned potential, and not DFT, 5 runs (100 atoms): 1 to 32 s each on one shared H100.", "search for a cluster's structures on the learned potential PET-MAD-S v1.6.0 (100 atoms): 264 s on 8 vCPUs (Intel Xeon).", "search for a cluster's structures on the learned potential PET-OMat-S v1.0.0 (100 atoms): 243 s on 8 vCPUs (Intel Xeon).", "PBEsol points of a first look at a cluster, in the DFT code, 9 runs (100 atoms): 147 to 400 s each on 8 vCPUs (AMD EPYC, Intel Xeon).", "PBEsol points of a first look at a cluster (first steps chosen on PET-OMat-S v1.0.0, corrected to them), in the DFT code, 5 runs (100 atoms): 206 to 476 s each on 8 vCPUs (AMD EPYC, AMD EPYC 9755, Intel Xeon).", "PBEsol points of a first look at a cluster (first steps chosen on PET-MAD-S v1.6.0, corrected to them), in the DFT code, 6 runs (100 atoms): 195 to 327 s each on 8 vCPUs (AMD EPYC, AMD EPYC 9755, Intel Xeon).", "PBEsol points that relax a cluster (first steps chosen on PET-OMat-S v1.0.0, corrected to them), in the DFT code, 3 runs (100 atoms): 181 to 367 s each on 8 vCPUs (AMD EPYC, AMD EPYC 9755).", "PBEsol points that relax a cluster (first steps chosen on PET-MAD-S v1.6.0, corrected to them), in the DFT code, 2 runs (100 atoms): 1,063 to 1,548 s each on 8 vCPUs (AMD EPYC 9755).", "PBEsol points that relax a cluster, in the DFT code, 2 runs (100 atoms): 438 to 634 s each on 8 vCPUs (AMD EPYC, Intel Xeon).", "PBEsol points that relax a cluster, with the search for lower states, in the DFT code, 2 runs (100 atoms): 1,303 to 1,345 s each on 32 vCPUs (AMD EPYC 9755).", "PBEsol points that relax a cluster, with the search for lower states (first steps chosen on PET-MAD-S v1.6.0, corrected to them), in the DFT code (100 atoms): 1,014 s on 32 vCPUs (Intel Xeon).", "r²SCAN+rVV10 points that relax a cluster, with the search for lower states, in the DFT code, 3 runs (100 atoms): 2,866 to 6,199 s each on 32 vCPUs (AMD EPYC, AMD EPYC 9755).", "RPBE points that relax a cluster, with the search for lower states, in the DFT code, 2 runs (100 atoms): 2,176 to 2,313 s each on 32 vCPUs (Intel Xeon).", "PBEsol single points of a cluster lifted off its slab, with the search for lower states, in the DFT code, 2 runs (4 atoms): 32 to 43 s each on 8 vCPUs (AMD EPYC 9755)."]}